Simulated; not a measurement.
{"material": "C2/c SrGeO₃(11-1) on P4/ncc Sr₃SiO₅(100)", "family": "junctions of semiconductors and insulators", "design": {"substrate": "Sr3SiO5", "film": "SrGeO3", "fit": 1}, "method": "One abrupt interface between two stoichiometric slabs in vacuum, at 0 K, with the film strained to the substrate. Indices are on the axes of each space group's standard setting. Each crystal was relaxed beforehand in r²SCAN+rVV10 in VASP. The learned potential PET-MAD ranked its faces and endings, and with D3 chose the arrangement, and but for magnetic metals and some other magnets set the film's thinning and inner displacements and each slab's far face, which DFT holds as they are. r²SCAN+rVV10 in our DFT code (PAW, 480 eV, dipole correction) relaxed up to 6 Å on each side of the interface, and the same atoms of each slab alone, for up to three pairs of endings. The values are those of the pair with the highest work of separation less the cost of its two cuts, which is the potential's less what the bare slabs gain in DFT. Band edges are those of the unstrained bulk crystals in HSE06, plus any spin–orbit shift from r²SCAN in VASP, lined up by the atoms' potentials in each slab's middle, and followed to the interface along any field there.", "check_against_measurements": {"summary": "The valence offsets were compared with published measurements on 103 pairs, whatever face was measured, and the conduction offsets on 40, many of them derived from measured gaps. They were 0.91 and 0.93 eV off (root mean square). Half of the valence offsets were within 0.38 eV, but 19 missed by over 1 eV, and the worst by 3.9 eV. Sorted afterwards, those with a face that is said to be made neutral by a partly filled plane, or with a warning of a field, did no better than predicting no change, and those with a gap of over 6 eV were about 1.2 eV off. The work and the dipole are unchecked. About a fifth of the library was added after this comparison: most of its magnets, ordered alloys and semimetals, every crystal of over 24 atoms, and those with Pr, Nd or a noble gas.", "properties": {"valence offset": {"bar": "missed, with a mean error in a change of 0.92 eV, against a bar of 0.35 and 1.76 for predicting no change", "least_change_taken_as_resolved": "0.95 eV"}, "conduction offset": {"bar": "missed, with a mean error in a change of 0.70 eV, against a bar of 0.35 and 1.42 for predicting no change", "least_change_taken_as_resolved": "0.95 eV"}}}, "warnings": ["Only those faces of Sr₃SiO₅ that have small cells were tried, so it may have one of lower energy.", "Only those faces of SrGeO₃ that have small cells were tried, so it may have one of lower energy.", "Nothing tests how far the two crystals would react in time, or whether this interface could be grown. Other faces, endings or oxygen contents can give very different values."], "caution": "Some of these results are doubtful; see the notes after them.", "substrate": {"formula": "Sr3SiO5", "space_group": "P4/ncc", "lattice_lengths_A": [6.902, 6.902, 10.787], "face": "(100)", "cells_in_the_ending": 1, "outer_planes_before_relaxing": "Sr₂O₂, O₂ at 0.6 Å, Sr₂Si₂O₂ at 1.3 Å, O₂ at 2.0 Å", "on_the_relaxed_bare_face": "each element's outermost atom lies at a depth of 0.0 Å for Sr, 0.3 Å for O and 1.2 Å for Si", "hse06_gap_eV": 5.61, "r2scan_rvv10_gap_without_spin_orbit_coupling_eV": 4.64, "spin_orbit_coupling_included": true, "bare_ionisation_energy_eV": 4.44, "bare_electron_affinity_eV": -1.17}, "film": {"formula": "SrGeO3", "space_group": "C2/c", "lattice_lengths_A": [12.496, 7.228, 11.258], "face": "(11-1)", "cells_in_the_ending": 1, "outer_planes_before_relaxing": "O, GeO₂ at 1.2 Å, Sr₂ at 1.7 Å, O₂ at 2.0 Å (the cut goes through a plane of Sr₂O₂, and leaves it partly filled, with O)", "on_the_relaxed_bare_face": "each element's outermost atom lies at a depth of 0.0 Å for O, 1.0 Å for Ge and 1.6 Å for Sr", "note": "The lattice lengths are the unstrained crystal's, and the bare levels the strained film's.", "hse06_gap_eV": 5.27, "r2scan_rvv10_gap_without_spin_orbit_coupling_eV": 4.02, "spin_orbit_coupling_included": true, "bare_ionisation_energy_eV": 8.02, "bare_electron_affinity_eV": 2.75}, "fit": "1 cell of SrGeO₃(11-1) on 1 of Sr₃SiO₅(100), with [1-10] along [010], in 74.5 Å² and 228 atoms; the film is strained by −4.2% and −4.8% in the plane and +4.2% along its normal", "values": {"valence_offset_eV": -1.38, "conduction_offset_eV": -1.72, "work_of_separation_J_per_m2": 1.18, "shortest_distance_across_A": 2.38, "interface_dipole_eV": 2.2, "alignment": "staggered (type II), with the lower conduction edge in SrGeO₃ and the higher valence edge in Sr₃SiO₅"}, "standard_errors": {}, "definitions": {"valence_offset_eV": "The film's valence edge less the substrate's.", "conduction_offset_eV": "The film's conduction edge less the substrate's.", "work_of_separation_J_per_m2": "The energy to part the interface into two relaxed slabs, with the film still strained.", "shortest_distance_across_A": "The shortest distance between an atom of the substrate and one of the film.", "interface_dipole_eV": "How far joining raises the film's levels against the substrate's, from where a common vacuum level puts them."}, "search": ["the learned potential PET-MAD, with D3's dispersion, relaxed 64 placings of 3 pairs of endings, and has a work of separation of 1.26 J/m² for this one", "Sr₃SiO₅ ends, before relaxing and in one cell of its face, in Sr₂O₂, O₂ at 0.6 Å, Sr₂Si₂O₂ at 1.3 Å, O₂ at 2.0 Å", "SrGeO₃ ends, before relaxing and in one cell of its face, in O, GeO₂ at 1.2 Å, Sr₂ at 1.7 Å, O₂ at 2.0 Å (the cut goes through a plane of Sr₂O₂, and leaves it partly filled, with O)"], "other_endings": ["in the same DFT with Sr₃SiO₅ ending in Sr, SrO₂ at 1.0 Å, O₂ at 1.4 Å, Sr₂Si₂O₂ at 2.2 Å (the cut goes through a plane of Sr₂O₂, and leaves it partly filled, with Sr), which ranks 0.14 J/m² behind: valence offset −2.82 eV, conduction offset −3.17 eV, dipole +1.52 eV and work of separation 1.08 J/m², with a bare ionisation energy of 3.67 eV for Sr₃SiO₅ and Sr–O nearest across (its joined cell's furthest atom, of Sr, moved 1.71 Å; less sure, for states deep in a bare slab's gap, a rearranged joined cell and the start of a reaction or of mixing)", "in the same DFT with Sr₃SiO₅ ending in Sr₂, O₂ at 1.1 Å, O₂ at 1.4 Å, Sr₂Si₂O₂ at 2.2 Å, which ranks 0.30 J/m² behind: valence offset −3.24 eV, conduction offset −3.58 eV, dipole +2.05 eV and work of separation 0.94 J/m², with a bare ionisation energy of 2.72 eV for Sr₃SiO₅ and Sr–O nearest across (its joined cell's furthest atom, of Sr, moved 1.16 Å; less sure, for states deep in a bare slab's gap)"], "bonding": "shortest distance across 2.38 Å (O–Sr, the film's atom first); contacts within 1.17 times their covalent radii and 0.7 Å of both atoms' shortest: O–Sr 6.7 per nm² at 2.38–2.59 Å, Sr–O 6.7 per nm² at 2.48–3.01 Å, Ge–Sr 1.3 per nm² at 3.23 Å", "structure": {"cell_A": [[6.902, 0.0, 0.0], [0.0, 10.787, 0.0], [0.0, 0.0, 60.48]], "symbols": "Sr Sr O O O O Sr Sr Si Si O O O O O O Sr Sr Sr Sr O O O O Sr Sr Si Si O O O O O O Sr Sr Sr Sr O O O O Sr Sr Si Si O O O O O O Sr Sr Sr Sr O O O O Sr Sr Si Si O O O O O O Sr Sr Sr Sr O O O O Sr Sr Si Si O O O O O O Sr Sr Sr Sr O O O O Sr Sr Si Si O O O O O O Sr Sr O Ge O O Sr Sr O O O Ge Ge O O O Sr Sr O O O Ge Ge O O O Sr Sr O O O Ge Ge O O O Sr Sr O O O Ge Ge O O O Sr Sr O O O Ge Ge O O O Sr Sr O O O Ge Ge O O O Sr Sr O O O Ge Ge O O O Sr Sr O O O Ge Ge O O O Sr Sr O O O Ge Ge O O O Sr Sr O O O Ge Ge O O O Sr Sr O O O Ge Ge O O O Sr Sr O O Ge O", "substrate_atoms": 108, "positions_from_the_learned_potential_A": [[2.18, 7.72, 7.46], [4.73, 2.33, 7.46], [4.45, 6.37, 7.9], [2.46, 0.98, 7.9], [2.03, 5.18, 7.82], [4.87, 10.57, 7.82], [0.22, 10.76, 8.79], [6.69, 5.36, 8.79], [3.52, 0.04, 8.7], [3.38, 5.43, 8.7], [0.28, 7.84, 8.71], [6.63, 2.45, 8.71], [4.12, 4.04, 9.15], [2.79, 9.43, 9.14], [2.93, 6.36, 9.97], [3.98, 0.96, 9.98], [2.04, 2.69, 9.84], [4.87, 8.09, 9.83], [1.43, 8.1, 10.88], [5.48, 2.7, 10.88], [0.7, 4.36, 11.05], [6.21, 9.76, 11.04], [5.83, 6.32, 11.32], [1.07, 0.92, 11.33], [3.45, 0.06, 12.2], [3.45, 5.46, 12.2], [6.89, 10.77, 12.12], [0.01, 5.38, 12.12], [3.41, 3.02, 12.18], [3.49, 8.41, 12.18], [1.08, 6.39, 12.85], [5.83, 0.99, 12.85], [6.18, 4.4, 13.2], [0.72, 9.79, 13.2], [1.28, 2.7, 13.41], [5.62, 8.09, 13.41], [2.17, 8.09, 14.3], [4.73, 2.7, 14.3], [4.18, 6.39, 14.5], [2.73, 0.99, 14.5], [2.38, 4.4, 14.85], [4.53, 9.79, 14.85], [0.0, 10.71, 15.58], [0.0, 5.32, 15.58], [3.45, 0.0, 15.58], [3.45, 5.39, 15.58], [0.0, 7.81, 15.58], [0.0, 2.42, 15.58], [4.53, 4.4, 16.3], [2.38, 9.79, 16.3], [2.73, 6.39, 16.65], [4.18, 0.99, 16.65], [2.17, 2.7, 16.86], [4.73, 8.09, 16.86], [1.28, 8.09, 17.75], [5.62, 2.7, 17.75], [0.72, 4.4, 17.95], [6.18, 9.79, 17.95], [5.83, 6.39, 18.3], [1.08, 0.99, 18.3], [3.45, 0.08, 19.03], [3.45, 5.47, 19.03], [0.0, 0.0, 19.03], [0.0, 5.39, 19.03], [3.45, 2.98, 19.03], [3.45, 8.37, 19.03], [1.08, 6.39, 19.75], [5.83, 0.99, 19.75], [6.18, 4.4, 20.1], [0.72, 9.79, 20.1], [1.28, 2.7, 20.31], [5.62, 8.09, 20.31], [2.17, 8.09, 21.2], [4.73, 2.7, 21.2], [4.18, 6.39, 21.4], [2.73, 0.99, 21.4], [2.38, 4.4, 21.75], [4.53, 9.79, 21.75], [6.86, 10.7, 22.51], [6.88, 5.35, 22.48], [3.47, 0.01, 22.47], [3.45, 5.4, 22.49], [0.0, 7.83, 22.47], [6.87, 2.36, 22.43], [4.54, 4.44, 23.23], [2.39, 9.87, 23.28], [2.77, 6.44, 23.55], [4.25, 1.0, 23.49], [2.08, 2.66, 23.66], [4.77, 8.11, 23.79], [1.32, 8.09, 24.74], [5.61, 2.66, 24.75], [0.72, 4.45, 24.7], [6.22, 9.79, 24.87], [5.92, 6.5, 25.27], [0.86, 1.15, 25.42], [3.34, 0.16, 25.73], [3.63, 5.28, 25.78], [6.84, 10.74, 26.07], [0.04, 5.36, 25.88], [3.31, 2.82, 25.64], [3.49, 8.54, 26.04], [1.22, 6.22, 26.63], [5.6, 0.65, 26.89], [6.15, 4.26, 26.78], [0.86, 9.71, 26.94], [1.45, 2.96, 27.13], [5.54, 8.15, 27.19], [2.88, 3.09, 53.02], [3.46, 1.83, 52.07], [3.24, 0.14, 51.93], [5.26, 1.87, 51.84], [5.51, 10.19, 51.28], [2.06, 4.65, 51.39], [0.93, 9.2, 51.1], [6.85, 3.96, 50.81], [2.78, 2.38, 50.39], [6.18, 2.44, 50.45], [0.7, 7.99, 49.95], [1.09, 6.35, 49.97], [5.79, 7.96, 49.77], [6.8, 0.97, 49.82], [2.09, 0.09, 49.55], [5.63, 5.45, 49.22], [4.28, 10.07, 49.0], [5.22, 2.92, 48.98], [3.19, 4.72, 49.03], [3.44, 3.02, 48.87], [4.87, 8.6, 48.36], [1.41, 8.51, 48.37], [4.21, 7.19, 47.7], [3.08, 1.96, 47.6], [2.14, 6.18, 47.36], [5.53, 0.92, 47.34], [6.58, 5.37, 47.05], [5.89, 9.13, 46.99], [1.11, 0.04, 46.88], [0.78, 9.17, 46.82], [6.88, 4.15, 45.9], [6.53, 2.5, 45.85], [1.76, 4.17, 45.74], [1.09, 8.0, 45.6], [2.11, 1.61, 45.38], [5.53, 7.1, 45.36], [4.54, 0.59, 45.08], [3.45, 6.07, 44.95], [6.2, 4.72, 44.34], [2.76, 4.66, 44.32], [4.18, 10.24, 43.87], [4.49, 8.59, 43.8], [2.39, 10.32, 43.72], [3.36, 3.21, 43.69], [5.54, 2.38, 43.33], [2.09, 7.77, 43.32], [0.81, 1.54, 42.97], [1.78, 5.22, 42.93], [6.58, 6.95, 42.85], [6.89, 5.3, 42.78], [1.41, 0.09, 42.33], [4.87, 0.04, 42.31], [0.72, 9.48, 41.7], [6.53, 4.16, 41.57], [5.54, 8.44, 41.29], [2.06, 3.15, 41.28], [3.07, 7.54, 41.05], [2.41, 0.59, 40.92], [4.55, 2.26, 40.8], [4.19, 0.61, 40.75], [3.4, 6.37, 39.85], [3.06, 4.72, 39.8], [5.19, 6.4, 39.68], [4.52, 10.22, 39.55], [5.53, 3.83, 39.32], [2.05, 9.33, 39.31], [1.06, 2.82, 39.03], [6.88, 8.29, 38.9], [2.72, 6.94, 38.29], [6.19, 6.89, 38.27], [0.7, 1.68, 37.82], [1.02, 0.03, 37.75], [5.82, 1.76, 37.67], [6.79, 5.44, 37.63], [2.06, 4.6, 37.27], [5.51, 10.0, 37.27], [4.23, 3.77, 36.92], [5.2, 7.44, 36.88], [3.1, 9.18, 36.8], [3.42, 7.52, 36.73], [4.84, 2.32, 36.28], [1.4, 2.26, 36.26], [4.14, 0.91, 35.64], [3.06, 6.39, 35.52], [2.07, 10.67, 35.24], [5.49, 5.38, 35.22], [6.5, 9.77, 34.99], [5.83, 2.81, 34.87], [1.07, 4.48, 34.75], [0.72, 2.83, 34.7], [6.87, 8.66, 33.77], [6.47, 7.02, 33.79], [1.74, 8.69, 33.54], [1.01, 1.61, 33.52], [2.07, 6.03, 33.3], [5.42, 0.78, 33.26], [4.4, 4.99, 33.07], [3.38, 10.57, 32.6], [6.26, 9.31, 32.19], [2.7, 9.1, 32.07], [4.21, 3.92, 31.76], [4.62, 2.28, 31.49], [2.43, 3.82, 31.6], [3.32, 7.59, 31.62], [5.54, 6.86, 31.47], [1.95, 1.43, 31.29], [0.21, 5.19, 31.71], [1.78, 9.62, 30.61], [6.56, 0.53, 30.32], [6.88, 9.67, 30.51], [1.14, 4.45, 30.52], [4.76, 4.84, 30.3], [0.71, 3.07, 29.58], [6.44, 8.33, 29.52], [5.43, 2.24, 28.99], [2.03, 7.93, 28.25], [2.0, 5.68, 29.56], [4.08, 6.45, 28.03], [3.6, 5.11, 28.99], [3.43, 3.55, 28.33]], "relaxed_positions_A": [[2.18, 7.72, 7.46], [4.73, 2.33, 7.46], [4.45, 6.37, 7.9], [2.46, 0.98, 7.9], [2.03, 5.18, 7.82], [4.87, 10.57, 7.82], [0.22, 10.76, 8.79], [6.69, 5.36, 8.79], [3.52, 0.04, 8.7], [3.38, 5.43, 8.7], [0.28, 7.84, 8.71], [6.63, 2.45, 8.71], [4.12, 4.04, 9.15], [2.79, 9.43, 9.14], [2.93, 6.36, 9.97], [3.98, 0.96, 9.98], [2.04, 2.69, 9.84], [4.87, 8.09, 9.83], [1.43, 8.1, 10.88], [5.48, 2.7, 10.88], [0.7, 4.36, 11.05], [6.21, 9.76, 11.04], [5.83, 6.32, 11.32], [1.07, 0.92, 11.33], [3.45, 0.06, 12.2], [3.45, 5.46, 12.2], [6.89, 10.77, 12.12], [0.01, 5.38, 12.12], [3.41, 3.02, 12.18], [3.49, 8.41, 12.18], [1.08, 6.39, 12.85], [5.83, 0.99, 12.85], [6.18, 4.4, 13.2], [0.72, 9.79, 13.2], [1.28, 2.7, 13.41], [5.62, 8.09, 13.41], [2.17, 8.09, 14.3], [4.73, 2.7, 14.3], [4.18, 6.39, 14.5], [2.73, 0.99, 14.5], [2.38, 4.4, 14.85], [4.53, 9.79, 14.85], [0.0, 10.71, 15.58], [0.0, 5.32, 15.58], [3.45, 0.0, 15.58], [3.45, 5.39, 15.58], [0.0, 7.81, 15.58], [0.0, 2.42, 15.58], [4.53, 4.4, 16.3], [2.38, 9.79, 16.3], [2.73, 6.39, 16.65], [4.18, 0.99, 16.65], [2.17, 2.7, 16.86], [4.73, 8.09, 16.86], [1.28, 8.09, 17.75], [5.62, 2.7, 17.75], [0.72, 4.4, 17.95], [6.18, 9.79, 17.95], [5.83, 6.39, 18.3], [1.08, 0.99, 18.3], [3.45, 0.08, 19.03], [3.45, 5.47, 19.03], [0.0, 0.0, 19.03], [0.0, 5.39, 19.03], [3.45, 2.98, 19.03], [3.45, 8.37, 19.03], [1.08, 6.39, 19.75], [5.83, 0.99, 19.75], [6.18, 4.4, 20.1], [0.72, 9.79, 20.1], [1.28, 2.7, 20.31], [5.62, 8.09, 20.31], [2.17, 8.09, 21.2], [4.73, 2.7, 21.2], [4.18, 6.39, 21.4], [2.73, 0.99, 21.4], [2.38, 4.4, 21.75], [4.53, 9.79, 21.75], [6.86, 10.7, 22.5], [6.89, 5.34, 22.46], [3.47, 0.01, 22.47], [3.45, 5.4, 22.48], [0.0, 7.84, 22.49], [6.87, 2.37, 22.45], [4.54, 4.44, 23.24], [2.39, 9.87, 23.29], [2.76, 6.44, 23.55], [4.25, 1.0, 23.49], [2.09, 2.66, 23.66], [4.77, 8.11, 23.79], [1.31, 8.08, 24.73], [5.61, 2.65, 24.74], [0.71, 4.44, 24.71], [6.21, 9.8, 24.88], [5.93, 6.5, 25.28], [0.86, 1.15, 25.44], [3.35, 0.15, 25.73], [3.65, 5.29, 25.78], [6.84, 10.74, 26.08], [0.04, 5.35, 25.9], [3.33, 2.82, 25.66], [3.48, 8.53, 26.05], [1.24, 6.18, 26.64], [5.6, 0.64, 26.91], [6.14, 4.26, 26.79], [0.86, 9.71, 26.94], [1.46, 2.97, 27.13], [5.54, 8.16, 27.19], [2.89, 3.11, 52.99], [3.47, 1.84, 52.04], [3.26, 0.15, 51.91], [5.27, 1.88, 51.82], [5.52, 10.2, 51.26], [2.07, 4.66, 51.37], [0.94, 9.22, 51.07], [6.86, 3.97, 50.78], [2.79, 2.4, 50.37], [6.19, 2.46, 50.42], [0.71, 8.01, 49.92], [1.11, 6.36, 49.95], [5.8, 7.97, 49.75], [6.81, 0.99, 49.79], [2.1, 0.1, 49.53], [5.64, 5.47, 49.2], [4.29, 10.08, 48.98], [5.24, 2.94, 48.95], [3.2, 4.73, 49.01], [3.45, 3.04, 48.85], [4.88, 8.62, 48.34], [1.42, 8.52, 48.34], [4.23, 7.2, 47.68], [3.09, 1.97, 47.58], [2.15, 6.2, 47.34], [5.54, 0.93, 47.32], [6.59, 5.38, 47.03], [5.9, 9.14, 46.96], [1.12, 0.05, 46.86], [0.79, 9.18, 46.79], [6.89, 4.16, 45.88], [6.54, 2.51, 45.83], [1.77, 4.18, 45.71], [1.11, 8.01, 45.58], [2.12, 1.62, 45.35], [5.54, 7.11, 45.34], [4.55, 0.6, 45.06], [3.46, 6.08, 44.93], [6.21, 4.73, 44.31], [2.77, 4.68, 44.3], [4.19, 10.26, 43.85], [4.5, 8.6, 43.78], [2.4, 10.34, 43.7], [3.37, 3.22, 43.66], [5.55, 2.39, 43.3], [2.1, 7.78, 43.3], [0.82, 1.56, 42.95], [1.79, 5.23, 42.91], [6.59, 6.97, 42.82], [6.9, 5.31, 42.76], [1.42, 0.11, 42.31], [4.89, 0.05, 42.29], [0.73, 9.49, 41.67], [6.55, 4.18, 41.55], [5.55, 8.46, 41.27], [2.07, 3.16, 41.25], [3.08, 7.56, 41.02], [2.42, 0.6, 40.89], [4.56, 2.27, 40.78], [4.2, 0.62, 40.72], [3.42, 6.39, 39.83], [3.07, 4.73, 39.78], [5.2, 6.41, 39.66], [4.53, 10.24, 39.53], [5.55, 3.84, 39.3], [2.06, 9.34, 39.29], [1.07, 2.83, 39.01], [6.89, 8.31, 38.88], [2.73, 6.96, 38.26], [6.2, 6.9, 38.25], [0.71, 1.7, 37.8], [1.03, 0.04, 37.73], [5.83, 1.77, 37.65], [6.8, 5.45, 37.61], [2.07, 4.62, 37.25], [5.52, 10.01, 37.25], [4.24, 3.78, 36.89], [5.21, 7.46, 36.86], [3.11, 9.19, 36.77], [3.43, 7.53, 36.7], [4.85, 2.33, 36.25], [1.41, 2.27, 36.24], [4.16, 0.93, 35.62], [3.07, 6.4, 35.49], [2.08, 10.68, 35.21], [5.5, 5.39, 35.2], [6.51, 9.78, 34.97], [5.85, 2.83, 34.84], [1.08, 4.5, 34.72], [0.73, 2.85, 34.67], [6.89, 8.66, 33.75], [6.48, 7.02, 33.77], [1.75, 8.69, 33.53], [1.03, 1.61, 33.51], [2.07, 6.04, 33.26], [5.45, 0.8, 33.21], [4.4, 5.0, 33.08], [3.38, 10.59, 32.61], [6.28, 9.31, 32.17], [2.72, 9.11, 32.06], [4.22, 3.94, 31.76], [4.61, 2.29, 31.48], [2.43, 3.84, 31.61], [3.33, 7.61, 31.61], [5.55, 6.88, 31.45], [1.98, 1.45, 31.27], [0.2, 5.18, 31.71], [1.79, 9.65, 30.6], [6.55, 0.56, 30.34], [6.89, 9.69, 30.5], [1.14, 4.46, 30.52], [4.76, 4.86, 30.3], [0.71, 3.08, 29.58], [6.44, 8.35, 29.51], [5.43, 2.27, 28.94], [2.04, 7.92, 28.22], [1.99, 5.71, 29.58], [4.08, 6.46, 28.04], [3.59, 5.13, 29.01], [3.4, 3.56, 28.36]], "largest_force_eV_per_A": 0.01}, "notes_on_the_results": {"warnings": ["In the slab of SrGeO₃, the elements' potentials have shifted from the bulk's by amounts that differ by 0.38 eV, and their mean places its edges.", "SrGeO₃'s bare levels, and so the dipole, are those of its partly filled plane, and may be far from a real surface's. So may the line-up, where the crystals hardly bond.", "The joined cell has rearranged, moving an atom of O in SrGeO₃ by 1.5 Å, and another search could end elsewhere."]}, "run_times": ["structure search with the learned potential PET-MAD and D3 (228 atoms): 1,134 s on 16 vCPUs (AMD EPYC).", "r²SCAN+rVV10 potentials and edges of a bulk crystal in our DFT code, 2 runs (30 to 36 atoms): 10 to 19 s each on 16 vCPUs (AMD EPYC).", "HSE06 band edges of a bulk crystal in our DFT code, 2 runs (30 to 36 atoms): 8 to 25 s each on 60 vCPUs (AMD EPYC, Intel Xeon).", "r²SCAN+rVV10 relaxation of a slab in our DFT code, 7 runs (108 to 228 atoms): 77 to 1,299 s each on 16 vCPUs (AMD EPYC, Intel Xeon).", "r²SCAN+rVV10 single point of a slab in our DFT code, 7 runs (108 to 228 atoms): 63 to 672 s each on 16 vCPUs (AMD EPYC, Intel Xeon)."]}